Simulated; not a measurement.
{"formula": "Hg3SnS2F6", "space_group": "P-3m1", "property": "effective masses", "method": {"name": "r²SCAN without spin–orbit coupling or phonons, as the bare bands' conductivity masses, averaged over each edge's carriers at 300 K", "program": "The DFT code and BoltzTraP2 26.3.1", "known_error": "We have no test on bands as narrow as its holes', whose masses depend strongly on the functional, and whose real carriers often hop as small polarons, while in our tests the electrons' masses of 12 semiconductors were 8% off HSE06's."}, "notes": ["A carrier's mass is the harmonic mean over directions.", "The distance to the next band is the least at one k-point, among the states within 0.1 eV of the edge.", "The remaining notes are on the crystal's structure and ground state.", "The gap of a halide in r²SCAN is typically 25 to 35% too narrow, by our tests."], "caution": "The crystal's structure or ground state is in some doubt; see the notes after the results.", "structure": {"cell": {"a": 7.186, "c": 4.987}, "sites": [["Hg", "3e", 0.5, 0, 0], ["Sn", "1b", 0, 0, 0.5], ["S", "2d", "1/3", "2/3", 0.2358], ["F", "6i", 0.1315, 0.8685, 0.7237]], "relaxed_in": "r²SCAN", "starting_structure": "a guess, made by putting other elements into another crystal's structure, and relaxing or resizing it with learned potentials"}, "values": {"electron_mass_mₑ": 0.69, "electron_masses_by_direction_mₑ": {"in the ab plane": 0.66, "along c": 0.77}, "electron_density_of_states_mass_mₑ": 0.69, "effective_density_of_conduction_states_at_300_K_per_cm3": 1.4e+19, "conduction_bottom_at": "Γ", "distance_to_the_next_conduction_band_eV": 1.75, "hole_mass_mₑ": 4.6, "hole_masses_by_direction_mₑ": {"in the ab plane": 4.3, "along c": 5.2}, "hole_density_of_states_mass_mₑ": 9.1, "effective_density_of_valence_states_at_300_K_per_cm3": 6.9e+20, "valence_top_at": "M", "distance_to_the_next_valence_band_eV": 0.0}, "ground_state": {"method": "r²SCAN", "program": "dft", "energy_above_hull_meV_per_atom": 0, "magnetic_order": "none"}, "notes_on_the_results": {"notes": ["The remaining notes are on the crystal's structure and ground state.", "Learned potentials relaxed some other structures of this formula and put them higher, and DFT didn't calculate them, so one may still be lower."]}, "run_times": {"this_property": ["r²SCAN single point with band energies, 3 runs (12 atoms, 60 k-points): from 9 s (bands at 10 k-points) to 17 s (bands at 31 k-points) on 4 vCPUs (Intel Xeon), summing to 36 s.", "r²SCAN single point with band energies, 4 runs (12 atoms, 60 k-points): from 7 s to 24 s (both of those: bands at 320 k-points) on 16 vCPUs, summing to 66 s.", "BoltzTraP2, band interpolation and Boltzmann transport (12 atoms, 5 bands, 465 irreducible k-points): 12 s on 4 vCPUs (AMD EPYC).", "Together these used 21 vCPU-minutes."]}}